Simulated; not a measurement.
{"material": "Fddd RuAl₂(001) on R-3c Al₂O₃(0001)", "family": "junctions of semiconductors and insulators", "design": {"substrate": "Al2O3", "film": "RuAl2", "fit": 1}, "method": "One abrupt interface between two stoichiometric slabs in vacuum, at 0 K, with the film strained to the substrate. Indices are on the axes of each space group's standard setting. Each crystal was relaxed beforehand in r²SCAN+rVV10 in VASP. The learned potential PET-MAD ranked its faces and endings, and with D3 chose the arrangement, and but for magnetic metals and some other magnets set the film's thinning and inner displacements and each slab's far face, which DFT holds as they are. r²SCAN+rVV10 in our DFT code (PAW, 480 eV, dipole correction) relaxed up to 6 Å on each side of the interface, and the same atoms of each slab alone, for up to three pairs of endings. The values are those of the pair with the highest work of separation less the cost of its two cuts, which is the potential's less what the bare slabs gain in DFT. Band edges are those of the unstrained bulk crystals in HSE06, plus any spin–orbit shift from r²SCAN in VASP, lined up by the atoms' potentials in each slab's middle, and followed to the interface along any field there.", "check_against_measurements": {"summary": "The valence offsets were compared with published measurements on 103 pairs, whatever face was measured, and the conduction offsets on 40, many of them derived from measured gaps. They were 0.91 and 0.93 eV off (root mean square). Half of the valence offsets were within 0.38 eV, but 19 missed by over 1 eV, and the worst by 3.9 eV. Sorted afterwards, those with a face that is said to be made neutral by a partly filled plane, or with a warning of a field, did no better than predicting no change, and those with a gap of over 6 eV were about 1.2 eV off. The work and the dipole are unchecked. About a fifth of the library was added after this comparison: most of its magnets, ordered alloys and semimetals, every crystal of over 24 atoms, and those with Pr, Nd or a noble gas.", "properties": {"valence offset": {"bar": "missed, with a mean error in a change of 0.92 eV, against a bar of 0.35 and 1.76 for predicting no change", "least_change_taken_as_resolved": "0.95 eV"}, "conduction offset": {"bar": "missed, with a mean error in a change of 0.70 eV, against a bar of 0.35 and 1.42 for predicting no change", "least_change_taken_as_resolved": "0.95 eV"}}}, "known_limit": "Our DFT code often warns that a k-mesh, which is shifted off Γ, lacks the crystal's symmetry. For 107 bulk crystals with that warning, the HSE06 gaps were within 0.1 eV of VASP's. Its effect on the slabs is untested.", "warnings": ["Nothing tests how far the two crystals would react in time, or whether this interface could be grown. Other faces, endings or oxygen contents can give very different values."], "caution": "Some of these results are doubtful; see the notes after them.", "substrate": {"formula": "Al2O3", "space_group": "R-3c", "lattice_lengths_A": [4.749, 4.749, 12.952], "face": "(0001)", "cells_in_the_ending": 1, "outer_planes_before_relaxing": "Al, O₃ at 0.8 Å, Al at 1.7 Å, Al at 2.2 Å", "on_the_relaxed_bare_face": "each element's outermost atom lies at a depth of 0.0 Å for Al and 0.2 Å for O", "hse06_gap_eV": 8.2, "r2scan_rvv10_gap_without_spin_orbit_coupling_eV": 7.18, "spin_orbit_coupling_included": false, "bare_ionisation_energy_eV": 7.6, "bare_electron_affinity_eV": -0.6}, "film": {"formula": "RuAl2", "space_group": "Fddd", "lattice_lengths_A": [4.699, 7.963, 8.772], "face": "(001)", "cells_in_the_ending": 1, "outer_planes_before_relaxing": "RuAl₂, RuAl₂ at 2.2 Å", "on_the_relaxed_bare_face": "each element's outermost atom lies at a depth of 0.0 Å for Al and 0.1 Å for Ru", "note": "The lattice lengths are the unstrained crystal's, and the bare levels the strained film's.", "hse06_gap_eV": 0.59, "r2scan_rvv10_gap_without_spin_orbit_coupling_eV": 0.18, "spin_orbit_coupling_included": true, "bare_ionisation_energy_eV": 4.33, "bare_electron_affinity_eV": 3.73}, "fit": "1 cell of RuAl₂(001) on 1 of Al₂O₃(0001), with [100] along [1-210], in 19.5 Å² and 73 atoms; the film is strained by +3.3% and +1.1% in the plane and −0.7% along its normal", "values": {"valence_offset_eV": 4.52, "conduction_offset_eV": -3.08, "work_of_separation_J_per_m2": 1.68, "shortest_distance_across_A": 2.34, "interface_dipole_eV": 1.25, "alignment": "straddling (type I), with the lower conduction edge in RuAl₂ and the higher valence edge in RuAl₂"}, "standard_errors": {}, "definitions": {"valence_offset_eV": "The film's valence edge less the substrate's.", "conduction_offset_eV": "The film's conduction edge less the substrate's.", "work_of_separation_J_per_m2": "The energy to part the interface into two relaxed slabs, with the film still strained.", "shortest_distance_across_A": "The shortest distance between an atom of the substrate and one of the film.", "interface_dipole_eV": "How far joining raises the film's levels against the substrate's, from where a common vacuum level puts them."}, "search": ["the learned potential PET-MAD, with D3's dispersion, relaxed 32 placings, and has a work of separation of 1.79 J/m² for this one", "Al₂O₃ ends, before relaxing and in one cell of its face, in Al, O₃ at 0.8 Å, Al at 1.7 Å, Al at 2.2 Å", "RuAl₂ ends, before relaxing and in one cell of its face, in RuAl₂, RuAl₂ at 2.2 Å"], "other_endings": [], "bonding": "shortest distance across 2.34 Å (Al–O, the film's atom first); contacts within 1.17 times their covalent radii and 0.7 Å of both atoms' shortest: Ru–Al 5.1 per nm² at 2.48 Å, Al–Al 10.2 per nm² at 2.64–2.66 Å", "structure": {"cell_A": [[4.749, 0.0, 0.0], [-2.375, 4.113, 0.0], [0.0, 0.0, 53.76]], "symbols": "Al O O O Al Al O O O Al Al O O O Al Al O O O Al Al O O O Al Al O O O Al Al O O O Al Al O O O Al Ru Al Al Ru Al Al Ru Al Al Ru Al Al Ru Al Al Ru Al Al Ru Al Al Ru Al Al Ru Al Al Ru Al Al Ru Al Al", "substrate_atoms": 40, "positions_from_the_learned_potential_A": [[0.0, 2.74, 7.1], [0.8, 1.27, 7.29], [3.25, 0.06, 7.29], [3.07, 2.78, 7.29], [2.37, 1.37, 8.17], [2.37, 4.11, 8.44], [1.64, 0.09, 9.44], [3.85, 1.37, 9.44], [1.63, 2.65, 9.44], [0.0, 2.74, 10.31], [2.37, 1.37, 10.77], [0.73, 4.0, 11.61], [-1.45, 2.74, 11.61], [0.73, 1.48, 11.61], [2.37, 4.11, 12.45], [0.0, 2.74, 12.93], [1.65, 2.85, 13.77], [-0.92, 4.11, 13.77], [4.02, 1.26, 13.77], [2.37, 1.37, 14.61], [0.0, 0.0, 15.09], [3.1, 2.63, 15.93], [0.92, 1.37, 15.93], [3.1, 0.11, 15.93], [-0.0, 2.74, 16.77], [2.37, 1.37, 17.25], [-0.73, 1.48, 18.09], [1.45, 2.74, 18.09], [-0.73, 4.0, 18.09], [2.37, 4.11, 18.92], [-0.0, 2.74, 19.41], [0.73, 1.27, 20.27], [3.28, 0.01, 20.26], [3.11, 2.83, 20.25], [2.37, 1.37, 21.24], [2.38, 4.11, 21.51], [1.57, 0.08, 22.4], [3.87, 1.3, 22.47], [1.69, 2.69, 22.37], [0.04, 2.75, 22.85], [-1.02, 2.71, 46.48], [1.32, 4.1, 46.66], [1.4, 1.31, 46.66], [2.54, 0.65, 44.36], [2.53, 3.35, 44.43], [0.18, 2.05, 44.43], [1.36, 2.7, 42.22], [1.35, 0.0, 42.24], [3.73, 1.29, 42.24], [0.17, 0.64, 40.07], [0.17, 3.34, 40.07], [2.54, 2.06, 40.07], [-1.02, 2.7, 37.89], [3.73, 0.0, 37.89], [1.36, 1.29, 37.89], [2.54, 0.64, 35.71], [2.54, 3.34, 35.71], [0.17, 2.06, 35.72], [1.36, 2.7, 33.54], [1.35, 0.0, 33.54], [3.73, 1.29, 33.54], [0.17, 0.64, 31.36], [0.17, 3.34, 31.36], [2.54, 2.06, 31.36], [-1.01, 2.69, 29.2], [3.72, 0.02, 29.2], [1.35, 1.29, 29.17], [2.55, 0.64, 27.04], [2.52, 3.33, 27.07], [0.13, 2.03, 26.98], [1.36, 2.7, 24.95], [1.32, 0.02, 24.87], [3.65, 1.23, 24.69]], "relaxed_positions_A": [[0.0, 2.74, 7.1], [0.8, 1.27, 7.29], [3.25, 0.06, 7.29], [3.07, 2.78, 7.29], [2.37, 1.37, 8.17], [2.37, 4.11, 8.44], [1.64, 0.09, 9.44], [3.85, 1.37, 9.44], [1.63, 2.65, 9.44], [0.0, 2.74, 10.31], [2.37, 1.37, 10.77], [0.73, 4.0, 11.61], [-1.45, 2.74, 11.61], [0.73, 1.48, 11.61], [2.37, 4.11, 12.45], [0.0, 2.74, 12.93], [1.65, 2.85, 13.77], [-0.92, 4.11, 13.77], [4.02, 1.26, 13.77], [2.37, 1.37, 14.61], [0.0, 0.0, 15.09], [3.1, 2.63, 15.93], [0.92, 1.37, 15.93], [3.1, 0.11, 15.93], [0.0, 2.74, 16.77], [2.37, 1.37, 17.25], [-0.73, 1.48, 18.09], [1.45, 2.74, 18.09], [-0.73, 4.0, 18.09], [2.37, 4.11, 18.92], [-0.0, 2.74, 19.41], [0.74, 1.27, 20.27], [3.28, 0.01, 20.27], [3.1, 2.83, 20.26], [2.37, 1.37, 21.24], [2.37, 4.11, 21.51], [1.56, 0.09, 22.4], [3.87, 1.31, 22.43], [1.7, 2.7, 22.41], [0.02, 2.75, 22.85], [-0.92, 2.72, 46.47], [1.42, 4.11, 46.65], [1.49, 1.32, 46.66], [2.64, 0.66, 44.35], [2.63, 3.36, 44.42], [0.27, 2.07, 44.43], [1.45, 2.72, 42.21], [1.45, 0.02, 42.24], [3.83, 1.3, 42.24], [0.26, 0.66, 40.06], [0.26, 3.36, 40.06], [2.64, 2.07, 40.07], [-0.92, 2.71, 37.89], [3.82, 0.02, 37.89], [1.45, 1.3, 37.89], [2.64, 0.66, 35.71], [2.64, 3.36, 35.71], [0.26, 2.07, 35.71], [1.45, 2.71, 33.53], [1.45, 0.02, 33.53], [3.83, 1.3, 33.53], [0.26, 0.66, 31.35], [0.26, 3.36, 31.35], [2.64, 2.07, 31.35], [-0.92, 2.71, 29.18], [3.82, 0.02, 29.19], [1.45, 1.31, 29.18], [2.65, 0.66, 27.01], [2.63, 3.34, 27.03], [0.24, 2.04, 26.99], [1.44, 2.73, 24.88], [1.38, 0.08, 24.84], [3.73, 1.25, 24.76]], "largest_force_eV_per_A": 0.042}, "notes_on_the_results": {"warnings": ["The slab of RuAl₂ carries a field, by which its levels are put 0.21 eV lower at the interface than in its middle. The values are less sure for that.", "Alone, the slab of RuAl₂ has states deep in its gap, as a face that isn't fully reconstructed does. Its bare levels, the dipole and the work may therefore be far from a real surface's, and so may the line-up where the crystals hardly bond.", "The joined cell has next to no gap in r²SCAN, so the offsets depend on how the states there are filled."]}, "run_times": ["structure search with the learned potential PET-MAD and D3 (73 atoms): 142 s on 16 vCPUs (AMD EPYC).", "r²SCAN+rVV10 potentials and edges of a bulk crystal in our DFT code, 2 runs (6 to 10 atoms): 6 to 8 s each on 16 vCPUs (AMD EPYC).", "HSE06 band edges of a bulk crystal in our DFT code, 2 runs (6 to 10 atoms): 12 to 20 s each on 16 vCPUs (Intel Xeon).", "r²SCAN+rVV10 relaxation of a slab in our DFT code, 3 runs (33 to 73 atoms): 33 to 152 s each on 16 vCPUs (AMD EPYC).", "r²SCAN+rVV10 single point of a slab in our DFT code, 3 runs (33 to 73 atoms): 12 to 130 s each on 16 vCPUs (AMD EPYC, Intel Xeon)."]}